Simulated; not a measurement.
{"material": "R-3m RbTmS₂(0001) on F-43m BN(110)", "family": "junctions of semiconductors and insulators", "design": {"substrate": "BN F-43m", "film": "RbTmS2", "fit": 1}, "method": "One abrupt interface between two stoichiometric slabs in vacuum, at 0 K, with the film strained to the substrate. Indices are on the axes of each space group's standard setting. Each crystal was relaxed beforehand in r²SCAN+rVV10 in VASP. The learned potential PET-MAD ranked its faces and endings, and with D3 chose the arrangement, and but for magnetic metals and some other magnets set the film's thinning and inner displacements and each slab's far face, which DFT holds as they are. r²SCAN+rVV10 in our DFT code (PAW, 480 eV, dipole correction) relaxed up to 6 Å on each side of the interface, and the same atoms of each slab alone, for up to three pairs of endings. The values are those of the pair with the highest work of separation less the cost of its two cuts, which is the potential's less what the bare slabs gain in DFT. Band edges are those of the unstrained bulk crystals in HSE06, plus any spin–orbit shift from r²SCAN in VASP, lined up by the atoms' potentials in each slab's middle, and followed to the interface along any field there.", "check_against_measurements": {"summary": "The valence offsets were compared with published measurements on 103 pairs, whatever face was measured, and the conduction offsets on 40, many of them derived from measured gaps. They were 0.91 and 0.93 eV off (root mean square). Half of the valence offsets were within 0.38 eV, but 19 missed by over 1 eV, and the worst by 3.9 eV. Sorted afterwards, those with a face that is said to be made neutral by a partly filled plane, or with a warning of a field, did no better than predicting no change, and those with a gap of over 6 eV were about 1.2 eV off. The work and the dipole are unchecked. About a fifth of the library was added after this comparison: most of its magnets, ordered alloys and semimetals, every crystal of over 24 atoms, and those with Pr, Nd or a noble gas.", "properties": {"valence offset": {"bar": "missed, with a mean error in a change of 0.92 eV, against a bar of 0.35 and 1.76 for predicting no change", "least_change_taken_as_resolved": "0.95 eV"}, "conduction offset": {"bar": "missed, with a mean error in a change of 0.70 eV, against a bar of 0.35 and 1.42 for predicting no change", "least_change_taken_as_resolved": "0.95 eV"}}}, "known_limit": "Where our DFT code holds a lanthanide's 4f shell in the core, it uses pslibrary's PAW files with an added f projector. That projector was set by agreement with VASP, so a repeat in VASP isn't wholly independent. Our DFT code often warns that a k-mesh, which is shifted off Γ, lacks the crystal's symmetry. For 107 bulk crystals with that warning, the HSE06 gaps were within 0.1 eV of VASP's. Its effect on the slabs is untested.", "warnings": ["The 4f electrons of Tm are held in the core, as for a trivalent atom, by pslibrary's PAW files with an added f projector that was set by agreement with VASP.", "Nothing tests how far the two crystals would react in time, or whether this interface could be grown. Other faces, endings or oxygen contents can give very different values."], "caution": "Some of these results are doubtful; see the notes after them.", "substrate": {"formula": "BN", "space_group": "F-43m", "lattice_lengths_A": [3.611, 3.611, 3.611], "face": "(110)", "cells_in_the_ending": 1, "outer_planes_before_relaxing": "BN, BN at 1.3 Å, BN at 2.6 Å", "on_the_relaxed_bare_face": "each element's outermost atom lies at a depth of 0.0 Å for N and 0.2 Å for B", "hse06_gap_eV": 5.79, "r2scan_rvv10_gap_without_spin_orbit_coupling_eV": 4.96, "spin_orbit_coupling_included": false, "bare_ionisation_energy_eV": 8.0, "bare_electron_affinity_eV": 2.21}, "film": {"formula": "RbTmS2", "space_group": "R-3m", "lattice_lengths_A": [3.982, 3.982, 22.815], "face": "(0001)", "cells_in_the_ending": 2, "outer_planes_before_relaxing": "Rb, S₂ at 2.3 Å", "on_the_relaxed_bare_face": "each element's outermost atom lies at a depth of 0.0 Å for Rb, 2.0 Å for S and 3.4 Å for Tm", "note": "The lattice lengths are the unstrained crystal's, and the bare levels the strained film's.", "hse06_gap_eV": 3.18, "r2scan_rvv10_gap_without_spin_orbit_coupling_eV": 2.65, "spin_orbit_coupling_included": true, "bare_ionisation_energy_eV": 2.07, "bare_electron_affinity_eV": -1.12}, "fit": "4 cells of RbTmS₂(0001) on 6 of BN(110), with [1-100] along [001], in 55.3 Å² and 180 atoms; the film is strained by +4.7% and −3.8% in the plane and −0.4% along its normal", "values": {"valence_offset_eV": 3.75, "conduction_offset_eV": 1.14, "work_of_separation_J_per_m2": 0.27, "shortest_distance_across_A": 3.17, "interface_dipole_eV": -2.18, "alignment": "staggered (type II), with the lower conduction edge in BN and the higher valence edge in RbTmS₂"}, "standard_errors": {}, "definitions": {"valence_offset_eV": "The film's valence edge less the substrate's.", "conduction_offset_eV": "The film's conduction edge less the substrate's.", "work_of_separation_J_per_m2": "The energy to part the interface into two relaxed slabs, with the film still strained.", "shortest_distance_across_A": "The shortest distance between an atom of the substrate and one of the film.", "interface_dipole_eV": "How far joining raises the film's levels against the substrate's, from where a common vacuum level puts them."}, "search": ["the learned potential PET-MAD, with D3's dispersion, relaxed 32 placings, and has a work of separation of 0.55 J/m² for this one", "BN ends, before relaxing and in one cell of its face, in BN, BN at 1.3 Å, BN at 2.6 Å", "RbTmS₂(0001) is made neutral by a partly filled outer plane, and ends, before relaxing and in 2 cells of its face, in Rb, S₂ at 2.3 Å", "the potential has no spin, and was given Y in place of Tm"], "other_endings": [], "bonding": "shortest distance across 3.17 Å (Rb–N, the film's atom first); contacts within 1.17 times their covalent radii and 0.7 Å of both atoms' shortest: Rb–N 3.6 per nm² at 3.17–3.18 Å, Rb–B 1.8 per nm² at 3.55 Å", "structure": {"cell_A": [[0.0, 7.221, 0.0], [-7.659, 0.0, 0.0], [0.0, 0.0, 51.2]], "symbols": "B N B N B N B N B N B N B N B N B N B N B N B N B N B N B N B N B N B N B N B N B N B N B N B N B N B N B N B N B N B N B N B N B N B N B N B N B N B N B N B N B N B N B N B N B N B N B N B N B N B N B N B N B N B N B N B N B N B N B N B N B N B N B N B N B N B N Rb S S Tm Tm S S Rb Rb S S Tm Tm S S Rb Rb S S Tm Tm S S Rb Rb S S Tm Tm S S Rb Rb S S Tm Tm S S Rb Rb S S Tm Tm S S Rb", "substrate_atoms": 132, "positions_from_the_learned_potential_A": [[-5.11, 3.42, 6.77], [-3.83, 2.76, 6.55], [-3.83, 1.8, 7.77], [-5.11, 0.92, 7.79], [-5.11, 7.22, 9.12], [-3.83, 2.71, 9.1], [-3.83, 1.81, 10.37], [-5.11, 0.9, 10.37], [-5.11, 3.61, 11.64], [-3.83, 2.71, 11.64], [-3.83, 1.81, 12.92], [-5.11, 0.9, 12.92], [-5.11, 0.0, 14.2], [-3.83, 2.71, 14.2], [-3.83, 1.81, 15.47], [-5.11, 0.9, 15.47], [-5.11, 7.22, 16.72], [-3.83, 2.71, 16.75], [-3.83, 1.81, 18.05], [-5.1, 0.93, 18.06], [-5.11, 7.04, 19.07], [-3.83, 2.79, 19.31], [-5.11, 7.03, 6.77], [-3.83, 6.38, 6.55], [-3.83, 5.41, 7.77], [-5.11, 4.53, 7.79], [-5.11, 3.61, 9.12], [-3.83, 6.32, 9.1], [-3.83, 5.42, 10.37], [-5.11, 4.51, 10.37], [-5.11, 7.22, 11.64], [-3.83, 6.32, 11.64], [-3.83, 5.42, 12.92], [-5.11, 4.51, 12.92], [-5.11, 3.61, 14.2], [-3.83, 6.32, 14.2], [-3.83, 5.42, 15.47], [-5.11, 4.51, 15.47], [-5.11, 3.61, 16.72], [-3.83, 6.32, 16.75], [-3.83, 5.42, 18.05], [-5.11, 4.54, 18.05], [-5.11, 3.44, 19.06], [-3.83, 6.38, 19.3], [-2.55, 3.42, 6.77], [-1.28, 2.76, 6.55], [-1.28, 1.8, 7.77], [-2.55, 0.92, 7.79], [-2.55, 7.22, 9.12], [-1.28, 2.71, 9.1], [-1.28, 1.81, 10.37], [-2.55, 0.9, 10.37], [-2.55, 3.61, 11.64], [-1.28, 2.71, 11.64], [-1.28, 1.81, 12.92], [-2.55, 0.9, 12.92], [-2.55, 0.0, 14.2], [-1.28, 2.71, 14.2], [-1.28, 1.81, 15.47], [-2.55, 0.9, 15.47], [-2.55, 7.22, 16.72], [-1.28, 2.71, 16.75], [-1.28, 1.81, 18.05], [-2.55, 0.93, 18.06], [-2.55, 7.03, 19.06], [-1.28, 2.79, 19.32], [-2.55, 7.03, 6.77], [-1.28, 6.38, 6.55], [-1.28, 5.41, 7.77], [-2.55, 4.53, 7.79], [-2.55, 3.61, 9.12], [-1.28, 6.32, 9.1], [-1.28, 5.42, 10.37], [-2.55, 4.51, 10.37], [-2.55, 7.22, 11.64], [-1.28, 6.32, 11.64], [-1.28, 5.42, 12.92], [-2.55, 4.51, 12.92], [-2.55, 3.61, 14.2], [-1.28, 6.32, 14.2], [-1.28, 5.42, 15.47], [-2.55, 4.51, 15.47], [-2.55, 3.61, 16.72], [-1.28, 6.32, 16.75], [-1.28, 5.42, 18.05], [-2.55, 4.54, 18.05], [-2.55, 3.45, 19.06], [-1.28, 6.38, 19.3], [-0.0, 3.42, 6.77], [-6.38, 2.76, 6.55], [-6.38, 1.8, 7.77], [-0.0, 0.92, 7.79], [-7.66, 7.22, 9.12], [-6.38, 2.71, 9.1], [-6.38, 1.81, 10.37], [-7.66, 0.9, 10.37], [0.0, 3.61, 11.64], [-6.38, 2.71, 11.64], [-6.38, 1.81, 12.92], [-7.66, 0.9, 12.92], [-7.66, 0.0, 14.2], [-6.38, 2.71, 14.2], [-6.38, 1.81, 15.47], [0.0, 0.9, 15.47], [-7.66, 7.22, 16.72], [-6.38, 2.71, 16.75], [-6.38, 1.81, 18.05], [-7.66, 0.93, 18.06], [-7.66, 7.04, 19.06], [-6.39, 2.79, 19.31], [-0.0, 7.03, 6.77], [-6.38, 6.38, 6.55], [-6.38, 5.41, 7.77], [-0.0, 4.53, 7.79], [-7.66, 3.61, 9.12], [-6.38, 6.32, 9.1], [-6.38, 5.42, 10.37], [-7.66, 4.51, 10.37], [0.0, 7.22, 11.64], [-6.38, 6.32, 11.64], [-6.38, 5.42, 12.92], [-7.66, 4.51, 12.92], [-7.66, 3.61, 14.2], [-6.38, 6.32, 14.2], [-6.38, 5.42, 15.47], [0.0, 4.51, 15.47], [-0.0, 3.61, 16.72], [-6.38, 6.32, 16.75], [-6.38, 5.42, 18.05], [-0.0, 4.54, 18.05], [-0.0, 3.44, 19.05], [-6.38, 6.38, 19.3], [-3.17, 2.81, 44.65], [-3.17, 5.1, 42.57], [-5.08, 1.52, 42.59], [-3.17, 0.23, 41.14], [-5.09, 3.89, 41.06], [-3.17, 2.61, 39.59], [-5.08, 6.26, 39.59], [-5.08, 1.35, 37.28], [-3.17, 4.96, 37.28], [-5.08, 3.78, 34.94], [-3.17, 0.17, 34.94], [-5.08, 6.17, 33.49], [-3.17, 2.56, 33.49], [-5.08, 1.33, 32.05], [-3.17, 4.94, 32.05], [-3.17, 0.15, 29.71], [-5.08, 3.76, 29.71], [-3.17, 2.48, 27.48], [-5.08, 6.05, 27.46], [-3.17, 4.87, 25.87], [-5.08, 1.22, 25.95], [-3.17, 0.01, 24.49], [-5.08, 3.57, 24.45], [-3.14, 2.26, 22.29], [-7.0, 2.81, 44.65], [-7.0, 5.1, 42.57], [-1.25, 1.52, 42.59], [-7.0, 0.23, 41.14], [-1.26, 3.89, 41.06], [-7.0, 2.61, 39.59], [-1.26, 6.26, 39.59], [-1.25, 1.35, 37.28], [-7.0, 4.96, 37.28], [-1.25, 3.78, 34.94], [-7.0, 0.17, 34.94], [-1.25, 6.17, 33.49], [-7.0, 2.56, 33.49], [-1.25, 1.33, 32.05], [-7.0, 4.94, 32.05], [-7.0, 0.15, 29.71], [-1.25, 3.76, 29.71], [-7.0, 2.48, 27.48], [-1.25, 6.05, 27.46], [-7.0, 4.87, 25.87], [-1.25, 1.21, 25.96], [-7.0, 0.01, 24.49], [-1.25, 3.57, 24.46], [-7.03, 2.26, 22.29]], "relaxed_positions_A": [[-5.11, 3.42, 6.77], [-3.83, 2.76, 6.55], [-3.83, 1.8, 7.77], [-5.11, 0.92, 7.79], [-5.11, 7.22, 9.12], [-3.83, 2.71, 9.1], [-3.83, 1.81, 10.37], [-5.11, 0.9, 10.37], [-5.11, 3.61, 11.64], [-3.83, 2.71, 11.64], [-3.83, 1.81, 12.92], [-5.11, 0.9, 12.92], [-5.11, 0.0, 14.2], [-3.83, 2.71, 14.2], [-3.83, 1.81, 15.47], [-5.11, 0.9, 15.47], [-5.1, 7.21, 16.74], [-3.83, 2.7, 16.75], [-3.83, 1.79, 18.08], [-5.1, 0.91, 18.06], [-5.11, 7.02, 19.09], [-3.83, 2.77, 19.3], [-5.11, 7.03, 6.77], [-3.83, 6.38, 6.55], [-3.83, 5.41, 7.77], [-5.11, 4.53, 7.79], [-5.11, 3.61, 9.12], [-3.83, 6.32, 9.1], [-3.83, 5.42, 10.37], [-5.11, 4.51, 10.37], [-5.11, 7.22, 11.64], [-3.83, 6.32, 11.64], [-3.83, 5.42, 12.92], [-5.11, 4.51, 12.92], [-5.11, 3.61, 14.2], [-3.83, 6.32, 14.2], [-3.83, 5.42, 15.47], [-5.11, 4.51, 15.47], [-5.1, 3.6, 16.73], [-3.82, 6.31, 16.74], [-3.83, 5.4, 18.08], [-5.11, 4.53, 18.05], [-5.11, 3.43, 19.08], [-3.83, 6.36, 19.3], [-2.55, 3.42, 6.77], [-1.28, 2.76, 6.55], [-1.28, 1.8, 7.77], [-2.55, 0.92, 7.79], [-2.55, 7.22, 9.12], [-1.28, 2.71, 9.1], [-1.28, 1.81, 10.37], [-2.55, 0.9, 10.37], [-2.55, 3.61, 11.64], [-1.28, 2.71, 11.64], [-1.28, 1.81, 12.92], [-2.55, 0.9, 12.92], [-2.55, 0.0, 14.2], [-1.28, 2.71, 14.2], [-1.28, 1.81, 15.47], [-2.55, 0.9, 15.47], [-2.55, 7.21, 16.73], [-1.27, 2.7, 16.75], [-1.28, 1.79, 18.08], [-2.55, 0.91, 18.06], [-2.56, 7.02, 19.08], [-1.27, 2.77, 19.31], [-2.55, 7.03, 6.77], [-1.28, 6.38, 6.55], [-1.28, 5.41, 7.77], [-2.55, 4.53, 7.79], [-2.55, 3.61, 9.12], [-1.28, 6.32, 9.1], [-1.28, 5.42, 10.37], [-2.55, 4.51, 10.37], [-2.55, 7.22, 11.64], [-1.28, 6.32, 11.64], [-1.28, 5.42, 12.92], [-2.55, 4.51, 12.92], [-2.55, 3.61, 14.2], [-1.28, 6.32, 14.2], [-1.28, 5.42, 15.47], [-2.55, 4.51, 15.47], [-2.55, 3.6, 16.73], [-1.27, 6.31, 16.74], [-1.27, 5.4, 18.08], [-2.55, 4.52, 18.05], [-2.55, 3.43, 19.08], [-1.28, 6.36, 19.29], [-0.0, 3.42, 6.77], [-6.38, 2.76, 6.55], [-6.38, 1.8, 7.77], [-0.0, 0.92, 7.79], [-7.66, 7.22, 9.12], [-6.38, 2.71, 9.1], [-6.38, 1.81, 10.37], [-7.66, 0.9, 10.37], [0.0, 3.61, 11.64], [-6.38, 2.71, 11.64], [-6.38, 1.81, 12.92], [-7.66, 0.9, 12.92], [-7.66, 0.0, 14.2], [-6.38, 2.71, 14.2], [-6.38, 1.81, 15.47], [0.0, 0.9, 15.47], [-7.66, 7.21, 16.74], [-6.38, 2.7, 16.75], [-6.38, 1.79, 18.08], [-7.66, 0.92, 18.06], [-7.66, 7.02, 19.08], [-6.38, 2.76, 19.31], [-0.0, 7.03, 6.77], [-6.38, 6.38, 6.55], [-6.38, 5.41, 7.77], [-0.0, 4.53, 7.79], [-7.66, 3.61, 9.12], [-6.38, 6.32, 9.1], [-6.38, 5.42, 10.37], [-7.66, 4.51, 10.37], [0.0, 7.22, 11.64], [-6.38, 6.32, 11.64], [-6.38, 5.42, 12.92], [-7.66, 4.51, 12.92], [-7.66, 3.61, 14.2], [-6.38, 6.32, 14.2], [-6.38, 5.42, 15.47], [0.0, 4.51, 15.47], [0.0, 3.6, 16.73], [-6.38, 6.31, 16.74], [-6.39, 5.4, 18.08], [-0.0, 4.52, 18.05], [0.0, 3.43, 19.08], [-6.38, 6.36, 19.3], [-3.17, 2.75, 44.61], [-3.17, 5.03, 42.53], [-5.09, 1.45, 42.56], [-3.17, 0.16, 41.1], [-5.09, 3.82, 41.02], [-3.17, 2.55, 39.55], [-5.09, 6.2, 39.56], [-5.08, 1.29, 37.24], [-3.17, 4.9, 37.24], [-5.08, 3.72, 34.9], [-3.17, 0.11, 34.9], [-5.08, 6.1, 33.46], [-3.17, 2.49, 33.46], [-5.08, 1.26, 32.01], [-3.17, 4.87, 32.01], [-3.17, 0.08, 29.67], [-5.08, 3.69, 29.67], [-3.17, 2.42, 27.34], [-5.08, 6.0, 27.33], [-3.17, 4.81, 25.84], [-5.08, 1.15, 25.91], [-3.17, -0.06, 24.46], [-5.08, 3.52, 24.43], [-3.16, 2.22, 22.36], [-7.0, 2.75, 44.61], [-7.0, 5.03, 42.53], [-1.26, 1.45, 42.56], [-7.0, 0.16, 41.1], [-1.26, 3.82, 41.02], [-7.0, 2.55, 39.55], [-1.26, 6.2, 39.56], [-1.25, 1.29, 37.24], [-7.0, 4.9, 37.24], [-1.25, 3.72, 34.9], [-7.0, 0.11, 34.9], [-1.26, 6.1, 33.46], [-7.0, 2.49, 33.46], [-1.25, 1.26, 32.01], [-7.0, 4.87, 32.01], [-7.0, 0.08, 29.67], [-1.25, 3.69, 29.67], [-7.0, 2.42, 27.34], [-1.25, 6.0, 27.33], [-7.0, 4.81, 25.84], [-1.25, 1.15, 25.91], [-7.0, -0.06, 24.46], [-1.25, 3.52, 24.44], [-7.01, 2.22, 22.36]], "largest_force_eV_per_A": 0.205}, "notes_on_the_results": {"warnings": ["Alone, the slab of RbTmS₂ has states deep in its gap, as a face that isn't fully reconstructed does. Its bare levels, the dipole and the work may therefore be far from a real surface's, and so may the line-up where the crystals hardly bond.", "The joined cell has next to no gap in r²SCAN, so the offsets depend on how the states there are filled."]}, "run_times": ["structure search with the learned potential PET-MAD and D3 (180 atoms): 736 s on 16 vCPUs (AMD EPYC).", "r²SCAN+rVV10 potentials and edges of a bulk crystal in our DFT code, 2 runs (2 to 4 atoms): 5 to 6 s each on 16 vCPUs (AMD EPYC).", "HSE06 band edges of a bulk crystal in our DFT code (2 atoms): 6 s on 16 vCPUs (AMD EPYC).", "HSE06 band edges of a bulk crystal in our DFT code (4 atoms): 45 s on 16 vCPUs (AMD EPYC).", "r²SCAN+rVV10 relaxation of a slab in our DFT code, 3 runs (48 to 180 atoms): 42 to 519 s each on 16 vCPUs (AMD EPYC).", "r²SCAN+rVV10 single point of a slab in our DFT code, 3 runs (48 to 180 atoms): 32 to 176 s each on 16 vCPUs (AMD EPYC)."]}